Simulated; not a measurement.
{"series": "Adsorption of single atoms on hydroxylated monoclinic HfO₂(001), with 7.6 bridging OH per nm²", "what_changes": "the element", "about": "These values are gathered from the members' own records, and the series may have further members that aren't given here. A pair of members is compared in the methods that have both. The methods disagree on it if two put it in opposite orders, each by more than any stated margin, and it's otherwise too close to tell if one is within that margin. Signs are counted likewise. A percentage is null where the mean size is within the margin. Agreement between methods doesn't show that they're right.", "quantities": [{"quantity": "adsorption energy, in eV", "methods_and_checks": ["Plane-wave PAW DFT, with one adsorbate in a periodic slab's cell. A learned potential proposed the poses, r²SCAN+rVV10 relaxed the best, and the other functionals took its lowest structure, which they relaxed again on metals and left as it was elsewhere, so another form may be lower in them. Each value is for the lowest structure found in which the adsorbate stays whole, counted from the clean slab and the free adsorbate, and is negative for binding. A member that reacted in every start, or in effect in its lowest structure, is missing. Reactions weren't searched for and no barrier was calculated, so a member with no remark on a lower product may be only metastable too. Members can also differ in their cell, as each one's coverage shows, and unlike surfaces in their slab's thickness and in how fully they're ended."], "members": [{"member": "H", "note": "0.9 per nm²; H bonded to the surface's O at 0.96 Å; its class is unchecked against measurements", "r²SCAN+rVV10": -0.52, "rev-vdW-DF2": -0.66, "RPBE-D3": -0.45, "HSE06-D3": -0.49, "ωB97M-V": -0.27}, {"member": "N", "note": "0.9 per nm²; N bonded to the surface's Hf at 2.13 Å, hydrogen-bonded, with 1 Hf–O and 1 O–H bonds of the slab opened, reaching below the outermost atoms; its class is unchecked against measurements", "r²SCAN+rVV10": -1.59, "rev-vdW-DF2": -1.94, "RPBE-D3": -1.65, "HSE06-D3": -1.65, "ωB97M-V": -1.45}, {"member": "O", "note": "0.9 per nm²; O bonded to the surface's Hf at 2.07 Å, hydrogen-bonded; its class is unchecked against measurements", "r²SCAN+rVV10": -2.33, "rev-vdW-DF2": -2.64, "RPBE-D3": -2.16, "HSE06-D3": -2.15, "ωB97M-V": -2.21}, {"member": "F", "note": "0.9 per nm²; F bonded to the surface's Hf at 2.10 Å, with 2 Hf–O bonds of the slab opened; its class is unchecked against measurements", "r²SCAN+rVV10": -2.74, "rev-vdW-DF2": -2.87, "RPBE-D3": -2.51, "HSE06-D3": -2.32, "ωB97M-V": -2.31}, {"member": "Cl", "note": "0.9 per nm²; Cl bonded to the surface's Hf at 2.60 Å, hydrogen-bonded; its class is unchecked against measurements", "r²SCAN+rVV10": -1.4, "rev-vdW-DF2": -1.36, "RPBE-D3": -1.13, "HSE06-D3": -1.23, "ωB97M-V": -1.0}], "agreement": {"margin": 0.05, "all methods": {"on_each_member's_sign": {"agree": 5, "disagree": 0}, "on_each_pair's_order": {"agree": 10, "disagree": 0}}, "rev-vdW-DF2 against r²SCAN+rVV10": {"on_each_member's_sign": {"agree": 5, "disagree": 0}, "on_each_pair's_order": {"agree": 10, "disagree": 0}, "mean_difference": -0.178, "mean_absolute_difference_as_percent_of_the_mean_size": 11.3, "mean_absolute_difference_in_changes_between_members_as_percent_of_their_mean_size": 17.9}, "RPBE-D3 against r²SCAN+rVV10": {"on_each_member's_sign": {"agree": 5, "disagree": 0}, "on_each_pair's_order": {"agree": 10, "disagree": 0}, "mean_difference": 0.136, "mean_absolute_difference_as_percent_of_the_mean_size": 9.3, "mean_absolute_difference_in_changes_between_members_as_percent_of_their_mean_size": 15.3}, "HSE06-D3 against r²SCAN+rVV10": {"on_each_member's_sign": {"agree": 5, "disagree": 0}, "on_each_pair's_order": {"agree": 10, "disagree": 0}, "mean_difference": 0.148, "mean_absolute_difference_as_percent_of_the_mean_size": 10.0, "mean_absolute_difference_in_changes_between_members_as_percent_of_their_mean_size": 20.7}, "ωB97M-V against r²SCAN+rVV10": {"on_each_member's_sign": {"agree": 5, "disagree": 0}, "on_each_pair's_order": {"agree": 10, "disagree": 0}, "mean_difference": 0.268, "mean_absolute_difference_as_percent_of_the_mean_size": 15.6, "mean_absolute_difference_in_changes_between_members_as_percent_of_their_mean_size": 16.4}}}]}